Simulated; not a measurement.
{"series": "On the (110) face of a copper(I) halide, a metal atom takes 1 PMe₃", "what_changes": "the compound", "about": "These values are gathered from the members' own records, and the series may have further members that aren't given here. A pair of members is compared in the methods that have both. The methods disagree on it if two put it in opposite orders, each by more than any stated margin, and it's otherwise too close to tell if one is within that margin. Signs are counted likewise. A percentage is null where the mean size is within the margin. Agreement between methods doesn't show that they're right.", "quantities": [{"quantity": "the energy to take up the last ligand, in eV"}, {"quantity": "the energy for the atom to leave with its ligands, in eV"}, {"quantity": "the energy of the whole removal from this site, in eV"}, {"quantity": "the energy of the whole removal from the bulk crystal, in eV", "methods_and_checks": ["A model of a step in thermal atomic layer etching. Materials and reagents are varied systematically, so this pair needn't be a known or workable etch. Each value is the energy of its equation's right side less the left, so a large positive one is a very unfavourable step. What isn't in square brackets is a gas. Each gas is the one written molecule, though some would condense or form dimers, as those of Al and Ga do strongly. Plane-wave PAW DFT, with no zero-point terms. Learned potentials proposed the structures, r²SCAN+rVV10 converged them, and any other method is a single point on those. RPBE has no dispersion term, so can put a state that dispersion binds, as it does a large adsorbed molecule, far too high. This sort of step hasn't been checked against measurements on surfaces. With two or more ligands on the atom, one search alone can miss a far lower form. "], "members": [{"member": "CuBr", "note": "[Cu's share of the crystal] + PMe₃ → CuBr(PMe₃). Its own record lists a doubt.", "r²SCAN+rVV10": 0.01, "HSE06-D3(BJ)": 0.33, "rev-vdW-DF2": -0.13, "RPBE": -0.73, "ωB97M-V": 0.19}, {"member": "CuCl", "note": "[Cu's share of the crystal] + PMe₃ → CuCl(PMe₃). Its own record lists a doubt.", "r²SCAN+rVV10": -0.01, "HSE06-D3(BJ)": 0.22, "rev-vdW-DF2": -0.18, "RPBE": -0.8, "ωB97M-V": 0.12}, {"member": "CuI", "note": "[Cu's share of the crystal] + PMe₃ → CuI(PMe₃). Its own record lists a doubt.", "r²SCAN+rVV10": 0.21, "HSE06-D3(BJ)": 0.62, "rev-vdW-DF2": 0.09, "RPBE": -0.54, "ωB97M-V": 0.38}], "agreement": {"margin": 0.03, "all methods but RPBE": {"on_each_member's_sign": {"agree": 1, "disagree": 2}, "on_each_pair's_order": {"agree": 2, "disagree": 0, "too_close_to_tell": 1}}, "all methods": {"on_each_member's_sign": {"agree": 0, "disagree": 3}, "on_each_pair's_order": {"agree": 2, "disagree": 0, "too_close_to_tell": 1}}, "HSE06-D3(BJ) against r²SCAN+rVV10": {"on_each_member's_sign": {"agree": 1, "disagree": 0, "too_close_to_tell": 2}, "on_each_pair's_order": {"agree": 2, "disagree": 0, "too_close_to_tell": 1}, "mean_difference": 0.32, "mean_absolute_difference_as_percent_of_the_mean_size": 417.4, "mean_absolute_difference_in_changes_between_members_as_percent_of_their_mean_size": 81.8}, "rev-vdW-DF2 against r²SCAN+rVV10": {"on_each_member's_sign": {"agree": 1, "disagree": 0, "too_close_to_tell": 2}, "on_each_pair's_order": {"agree": 2, "disagree": 0, "too_close_to_tell": 1}, "mean_difference": -0.143, "mean_absolute_difference_as_percent_of_the_mean_size": 187.0, "mean_absolute_difference_in_changes_between_members_as_percent_of_their_mean_size": 22.7}, "ωB97M-V against r²SCAN+rVV10": {"on_each_member's_sign": {"agree": 1, "disagree": 0, "too_close_to_tell": 2}, "on_each_pair's_order": {"agree": 2, "disagree": 0, "too_close_to_tell": 1}, "mean_difference": 0.16, "mean_absolute_difference_as_percent_of_the_mean_size": 208.7, "mean_absolute_difference_in_changes_between_members_as_percent_of_their_mean_size": 22.7}, "RPBE against r²SCAN+rVV10": {"on_each_member's_sign": {"agree": 0, "disagree": 1, "too_close_to_tell": 2}, "on_each_pair's_order": {"agree": 2, "disagree": 0, "too_close_to_tell": 1}, "mean_difference": -0.76, "mean_absolute_difference_as_percent_of_the_mean_size": 991.3, "mean_absolute_difference_in_changes_between_members_as_percent_of_their_mean_size": 22.7}}}]}